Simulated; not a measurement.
{"property": "segregation of a dopant, solute or vacancy to a planar fault", "host": "TaSi2", "host_structure": "C40", "fault": "stacking fault on (0 0 0 1), with a shift of 1/6[2 -1 -1 0]", "guest": "W on a site of Ta", "series": ["Guests on sites of Ta at the stacking fault on (0 0 0 1), with a shift of 1/6[2 -1 -1 0] in C40 TaSi2"], "definition": "A segregation energy is that of the cell with the guest at a site, less that with it at the reference, 12.1 Å from the fault's middle. A negative one means that the fault binds the guest.", "method": "r²SCAN, with plane waves and PAW, in a fixed periodic cell of 144 sites, in which the faults lie 26 Å apart and the guest 9.6 Å from its images. The learned potential PET-MAD, which knows no charge, relaxed 15 starts, with the guest or its neighbours pushed off each site. r²SCAN relaxed every atom, from each ideal site, keeping each start's symmetry. The plane waves faded out smoothly about a cutoff of 330 eV, with Gaussian smearing of 0.2 eV, and energies are taken to zero width. It was relaxed on 3×3×1 k-points, and its energy is on 8×8×2. The DFT code's search for lower electronic states ran on each final structure, on the coarser mesh, and included magnetic ones. PBEsol and RPBE repeated the main sites as single points on r²SCAN's structures, at 330 and 330 eV. The structures were scaled by 0.998 for PBEsol and 1.011 for RPBE, which brings the pure host to that functional's own volume. There is no spin–orbit coupling, and no vibration or temperature. Neighbours are listed out to 3.11 Å, or to 1.22 times the nearest one's distance if that is more.", "known_errors": "These segregation energies haven't been checked against measurements. Wider or longer cells, or denser k-meshes, moved the energies of ten substitutional solutes in nonmagnetic elemental metals by 0.005 eV (5%) on average, and at most by 0.02. Larger cells weren't tried in compounds. A search with three times the starts and no symmetry changed one of 13 cases drawn at random, none of them an interstitial, by over 0.01 eV. That was Ni in TiN, by 0.06, which can leave its site in several directions. A metal's expansion is an estimate, corrected by the finer mesh's stress and a guessed stiffness, and can differ by 0.05 Å from its relaxed structure's.", "segregation_energy_on_the_site_nearest_the_fault's_middle_eV": {"r2SCAN": -0.002, "PBEsol": -0.001, "RPBE": 0.011}, "agreement": "A method is within 0.01 of zero, so the sign is unsure. They span 0.013, or 279% of their mean size.", "lowest_site_near_the_fault": {"height_ang": -1.16, "segregation_energy_eV": {"r2SCAN": -0.076, "PBEsol": -0.076, "RPBE": -0.071}}, "sites": [{"height_ang": 1.11, "segregation_energy_eV": {"r2SCAN": -0.002, "PBEsol": -0.001, "RPBE": 0.011}, "r2SCAN": {"without_the_guest": {"neighbours_ang": "4 Si at 2.636, 4 Si at 2.745, 2 Si at 2.783", "bader_charge_e": 0.92}, "neighbours_ang": "4 Si at 2.617, 4 Si at 2.737, 2 Si at 2.764", "move_off_the_site_ang": 0.01, "bader_charge_e": 0.19, "segregation_on_the_coarser_mesh_eV": -0.01}}, {"height_ang": -1.16, "segregation_energy_eV": {"r2SCAN": -0.076, "PBEsol": -0.076, "RPBE": -0.071}, "r2SCAN": {"without_the_guest": {"neighbours_ang": "2 Si at 2.582, 2 Si at 2.677, 2 Si at 2.698, 2 Si at 2.718, 2 Si at 2.861", "bader_charge_e": 0.93}, "neighbours_ang": "2 Si at 2.550, 2 Si at 2.657, 2 Si at 2.688, 2 Si at 2.703, 1 Si at 2.848, 1 Si at 2.853", "move_off_the_site_ang": 0.01, "bader_charge_e": 0.19, "segregation_on_the_coarser_mesh_eV": -0.102}}, {"height_ang": -3.3, "segregation_energy_eV": {"r2SCAN": 0.021}, "r2SCAN": {"without_the_guest": {"neighbours_ang": "2 Si at 2.615, 2 Si at 2.623, 4 Si at 2.713, 2 Si at 2.849", "bader_charge_e": 0.95}, "neighbours_ang": "2 Si at 2.591, 2 Si at 2.601, 4 Si at 2.700, 2 Si at 2.838", "move_off_the_site_ang": 0.01, "bader_charge_e": 0.21, "segregation_on_the_coarser_mesh_eV": 0.001}}, {"height_ang": -12.06, "segregation_energy_eV": {"r2SCAN": 0.0}, "r2SCAN": {"without_the_guest": {"neighbours_ang": "4 Si at 2.604, 4 Si at 2.724, 2 Si at 2.825", "bader_charge_e": 0.94}, "neighbours_ang": "4 Si at 2.582, 4 Si at 2.712, 2 Si at 2.808", "move_off_the_site_ang": 0.0, "bader_charge_e": 0.2, "segregation_on_the_coarser_mesh_eV": -0.009}}, {"height_ang": 12.11, "role": "the reference", "stands_at_eV": 0.0, "r2SCAN": {"without_the_guest": {"neighbours_ang": "4 Si at 2.604, 4 Si at 2.724, 2 Si at 2.825", "bader_charge_e": 0.94}, "neighbours_ang": "4 Si at 2.583, 4 Si at 2.712, 2 Si at 2.808", "move_off_the_site_ang": 0.0, "bader_charge_e": 0.2}}], "change_in_the_fault's_energy_for_each_percent_of_those_sites_mJ_per_m2": {"about": "It's an estimate for dilute guests spread at random, with no segregation. One part sums the energies on the 3 atomic planes of Ta nearest the fault, and is uncertain by about 0.1, from the reference alone. The other is from the fault's own stress, as each per cent changes the lattice by −0.025%, taken as alike along all axes.", "r2SCAN": -1.8, "its_parts": {"from_the_sites": -0.5, "from_the_lattice": -1.3}}, "relaxation_volume_at_the_reference_from_the_cell's_pressure_r2SCAN_ang3": -3.2, "clean_fault_r2SCAN": {"energy_mJ_per_m2": 368, "expansion_along_the_normal_ang": 0.12, "volume_for_each_site_ang3": 14.46}, "perfect_crystal_r2SCAN": {"space_group": "P6_222 (180)", "unstrained_cell_to_which_the_indices_refer": {"a_ang": 4.776, "b_ang": 4.776, "c_ang": 6.558, "alpha": 90.0, "beta": 90.0, "gamma": 120.0}, "bulk_modulus_at_fixed_shape_and_sites_GPa": 196}, "structures_r2SCAN": {"about": "The atoms are those nearest the guest, in Å from it, with z along the fault's normal.", "cell_ang": [[9.552, 0.0, 0.0], [-4.776, 8.273, 0.0], [-1.194, 2.068, 26.35]], "at_a_height_of_1.11_ang": ["W 0.000 0.000 0.000", "Si 1.166 -0.791 -2.204", "Si 1.162 -0.762 2.217", "Si -1.170 0.788 -2.205", "Si -1.160 0.768 2.216", "Si 2.376 1.354 0.012", "Si -2.377 -1.355 0.013", "Si 2.381 -1.353 0.012", "Si -2.381 1.353 0.011", "Si -0.002 2.764 0.012", "Si 0.001 -2.765 0.011", "Ta 1.192 2.073 -2.272", "Ta -1.193 -2.072 2.275", "Ta -1.197 -2.078 -2.272", "Ta 1.197 2.078 2.274", "Si -1.206 3.334 -2.216", "Si 1.203 -3.337 -2.216", "Si 1.218 -3.363 2.226", "Si -1.217 3.369 2.227", "Si 3.588 0.793 -2.219", "Si -3.591 -0.796 -2.219", "Si -3.600 -0.764 2.229", "Si 3.603 0.769 2.228", "Si -0.002 -1.281 -4.423", "Si -0.003 1.282 -4.423", "Si 0.071 -1.407 4.425", "Si -0.069 1.414 4.425", "Ta 3.575 -2.059 -2.266", "Ta -3.580 2.056 -2.267", "Ta 3.579 -2.058 2.271"], "at_the_reference": ["W 0.000 0.000 0.000", "Si 0.063 1.397 2.171", "Si -1.178 -0.754 -2.171", "Si -0.062 -1.399 2.171", "Si 1.180 0.753 -2.171", "Si -2.320 -1.402 0.006", "Si 0.055 2.711 -0.005", "Si 2.322 1.402 0.006", "Si -0.053 -2.712 -0.005", "Si -2.432 1.403 0.001", "Si 2.433 -1.404 0.000", "Ta -1.195 2.078 -2.188", "Ta 1.197 -2.080 -2.187", "Ta -2.398 -0.004 2.190", "Ta 2.399 0.003 2.190", "Si 1.195 3.373 -2.184", "Si 2.326 2.720 2.183", "Si -2.325 -2.722 2.183", "Si -1.193 -3.375 -2.184", "Si -2.447 2.717 2.181", "Si -3.577 0.760 -2.181", "Si 3.580 -0.761 -2.181", "Si 2.448 -2.719 2.180", "Si 1.193 0.757 4.369", "Si -1.193 -0.760 4.369", "Si 0.059 1.414 -4.372", "Si -0.056 -1.415 -4.373", "Ta -3.573 -2.061 -2.176", "Ta -0.003 4.124 2.178", "Ta 3.575 2.059 -2.176"]}, "run_times": ["r²SCAN relaxation of the perfect crystal, in the DFT code (9 atoms): 55 s on 8 vCPUs (AMD EPYC).", "a search of a boundary's structures on the learned potential PET-MAD (36 atoms): 29 s on 16 vCPUs (AMD EPYC).", "r²SCAN relaxation of a fault, with single points of it and of the perfect crystal, in the DFT code (36 atoms): 494 s on 16 vCPUs (AMD EPYC).", "a search of a guest's sites and forms on the learned potential PET-MAD (144 atoms): 70 s on 16 vCPUs (AMD EPYC).", "r²SCAN runs of the wide cell without a guest, in the DFT code, 2 runs (144 atoms): 209 to 1,024 s each on 16 vCPUs (AMD EPYC, Intel Xeon).", "r²SCAN relaxation and single point of a guest at one site, in the DFT code, 5 runs (144 atoms): 918 to 1,779 s each on 16 vCPUs (AMD EPYC, Intel Xeon).", "PBEsol search for the perfect crystal's volume, in the DFT code (9 atoms): 19 s on 8 vCPUs (AMD EPYC).", "PBEsol single points on r²SCAN's structures, in the DFT code, 3 runs (144 atoms): 836 to 1,061 s each on 16 vCPUs (AMD EPYC 9755).", "RPBE search for the perfect crystal's volume, in the DFT code (9 atoms): 19 s on 8 vCPUs (AMD EPYC).", "RPBE single points on r²SCAN's structures, in the DFT code, 3 runs (144 atoms): 795 to 1,169 s each on 16 vCPUs (AMD EPYC 9755, Intel Xeon 6975P-C)."]}